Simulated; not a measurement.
{"series": "added HX (4.6 per nm², or 6/5 for each (1×1) cell of the unreconstructed face), on α-quartz SiO₂(10-10) with 7.6 vicinal silanols per nm²", "what_changes": "the halogen X", "about": "These values are gathered from the members' own records, and the series may have further members that aren't given here. A pair of members is compared in the methods that have both. The methods disagree on it if two put it in opposite orders, each by more than any stated margin, and it's otherwise too close to tell if one is within that margin. Signs are counted likewise. A percentage is null where the mean size is within the margin. Agreement between methods doesn't show that they're right.", "quantities": [{"quantity": "the mean energy of HX(g) → HX(surface, split or whole), in eV", "methods_and_checks": ["r²SCAN+rVV10, on the lowest structures that a search on learned potentials and DFT's relaxations found. A mean or a change counts from the starting surface. RPBE, rev-vdW-DF2 and HSE06 are single points on the r²SCAN+rVV10 structures and lattice, and of those only rev-vdW-DF2 has dispersion. The cell keeps the untreated lattice, so a modified layer can be strained. Energies have no zero-point, thermal or spin–orbit terms, and none is a barrier. These values haven't been checked against measurements."], "members": [{"member": "F", "note": "The added atoms lie on the surface, and break none of its back bonds. Still whole: 1 of the 6 HF. Formed, and still on the surface: 3 H₂O and 1 H₃O⁺.", "r²SCAN+rVV10": -0.85, "RPBE": -0.55, "rev-vdW-DF2": -0.77, "HSE06": -0.7}, {"member": "Cl", "note": "The added atoms lie on the surface, and break none of its back bonds. Still whole: 6 of the 6 HCl.", "r²SCAN+rVV10": -0.45, "RPBE": -0.02, "rev-vdW-DF2": -0.4, "HSE06": -0.21}], "agreement": {"margin": 0.03, "all methods": {"on_each_member's_sign": {"agree": 1, "disagree": 0, "too_close_to_tell": 1}, "on_each_pair's_order": {"agree": 1, "disagree": 0}}, "RPBE against r²SCAN+rVV10": {"on_each_member's_sign": {"agree": 1, "disagree": 0, "too_close_to_tell": 1}, "on_each_pair's_order": {"agree": 1, "disagree": 0}, "mean_difference": 0.365, "mean_absolute_difference_as_percent_of_the_mean_size": 56.2, "mean_absolute_difference_in_changes_between_members_as_percent_of_their_mean_size": 32.5}, "rev-vdW-DF2 against r²SCAN+rVV10": {"on_each_member's_sign": {"agree": 2, "disagree": 0}, "on_each_pair's_order": {"agree": 1, "disagree": 0}, "mean_difference": 0.065, "mean_absolute_difference_as_percent_of_the_mean_size": 10.0, "mean_absolute_difference_in_changes_between_members_as_percent_of_their_mean_size": 7.5}, "HSE06 against r²SCAN+rVV10": {"on_each_member's_sign": {"agree": 2, "disagree": 0}, "on_each_pair's_order": {"agree": 1, "disagree": 0}, "mean_difference": 0.195, "mean_absolute_difference_as_percent_of_the_mean_size": 30.0, "mean_absolute_difference_in_changes_between_members_as_percent_of_their_mean_size": 22.5}}}, {"quantity": "the rise of the vacuum level over the slab's inside, in eV", "methods_and_checks": ["r²SCAN+rVV10, on the lowest structures that a search on learned potentials and DFT's relaxations found. A mean or a change counts from the starting surface. RPBE, rev-vdW-DF2 and HSE06 are single points on the r²SCAN+rVV10 structures and lattice, and of those only rev-vdW-DF2 has dispersion. The cell keeps the untreated lattice, so a modified layer can be strained. Energies have no zero-point, thermal or spin–orbit terms, and none is a barrier. These values haven't been checked against measurements."], "members": [{"member": "F", "r²SCAN+rVV10": 0.23, "RPBE": 0.22, "rev-vdW-DF2": 0.22, "HSE06": 0.25}, {"member": "Cl", "r²SCAN+rVV10": 0.31, "RPBE": 0.35, "rev-vdW-DF2": 0.29, "HSE06": 0.3}], "agreement": {"margin": 0.03, "all methods": {"on_each_member's_sign": {"agree": 2, "disagree": 0}, "on_each_pair's_order": {"agree": 1, "disagree": 0}}, "RPBE against r²SCAN+rVV10": {"on_each_member's_sign": {"agree": 2, "disagree": 0}, "on_each_pair's_order": {"agree": 1, "disagree": 0}, "mean_difference": 0.015, "mean_absolute_difference_as_percent_of_the_mean_size": 9.3, "mean_absolute_difference_in_changes_between_members_as_percent_of_their_mean_size": 62.5}, "rev-vdW-DF2 against r²SCAN+rVV10": {"on_each_member's_sign": {"agree": 2, "disagree": 0}, "on_each_pair's_order": {"agree": 1, "disagree": 0}, "mean_difference": -0.015, "mean_absolute_difference_as_percent_of_the_mean_size": 5.6, "mean_absolute_difference_in_changes_between_members_as_percent_of_their_mean_size": 12.5}, "HSE06 against r²SCAN+rVV10": {"on_each_member's_sign": {"agree": 2, "disagree": 0}, "on_each_pair's_order": {"agree": 1, "disagree": 0}, "mean_difference": 0.005, "mean_absolute_difference_as_percent_of_the_mean_size": 5.6, "mean_absolute_difference_in_changes_between_members_as_percent_of_their_mean_size": 37.5}}}, {"quantity": "the energy to take off H₂O(g), in eV", "methods_and_checks": ["r²SCAN+rVV10. Each value is one local removal from the lowest structure that a search found, with ligands from within 5 Å. What stays behind was only relaxed, so a value is an upper bound, and can jump by several eV between members with the atom that was within reach and how well its hole heals. All the methods share those structures, so their agreement doesn't make such a jump a trend in etching. None has been checked against a measurement. RPBE, rev-vdW-DF2 and HSE06 are single points on the r²SCAN+rVV10 structures and lattice, and of those only rev-vdW-DF2 has dispersion. The cell keeps the untreated lattice, so a modified layer can be strained. Energies have no zero-point, thermal or spin–orbit terms, and none is a barrier."], "members": [{"member": "F", "note": "Bonds cut: none. It had 2 of its 2 ligands already.", "r²SCAN+rVV10": 0.48, "RPBE": 0.48, "rev-vdW-DF2": 0.51, "HSE06": 0.5}, {"member": "Cl", "note": "Bonds cut: 1 Si–O and 1 Cl–H. It had 1 of its 2 ligands, and took 1 from other atoms.", "r²SCAN+rVV10": 1.04, "RPBE": 0.75, "rev-vdW-DF2": 1.0, "HSE06": 0.89}], "agreement": {"margin": 0.03, "all methods": {"on_each_member's_sign": {"agree": 2, "disagree": 0}, "on_each_pair's_order": {"agree": 1, "disagree": 0}}, "RPBE against r²SCAN+rVV10": {"on_each_member's_sign": {"agree": 2, "disagree": 0}, "on_each_pair's_order": {"agree": 1, "disagree": 0}, "mean_difference": -0.145, "mean_absolute_difference_as_percent_of_the_mean_size": 19.1, "mean_absolute_difference_in_changes_between_members_as_percent_of_their_mean_size": 51.8}, "rev-vdW-DF2 against r²SCAN+rVV10": {"on_each_member's_sign": {"agree": 2, "disagree": 0}, "on_each_pair's_order": {"agree": 1, "disagree": 0}, "mean_difference": -0.005, "mean_absolute_difference_as_percent_of_the_mean_size": 4.6, "mean_absolute_difference_in_changes_between_members_as_percent_of_their_mean_size": 12.5}, "HSE06 against r²SCAN+rVV10": {"on_each_member's_sign": {"agree": 2, "disagree": 0}, "on_each_pair's_order": {"agree": 1, "disagree": 0}, "mean_difference": -0.065, "mean_absolute_difference_as_percent_of_the_mean_size": 11.2, "mean_absolute_difference_in_changes_between_members_as_percent_of_their_mean_size": 30.4}}}]}